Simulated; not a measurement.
{"reaction": "Mo(EtCp)2 + NH3 → MoH(EtCp)2(NH2)", "what": "Oxidative addition in the gas: the metal inserts into the N–H bond of NH3.", "abbreviations": {"EtCp": "ethylcyclopentadienyl, C7H9"}, "about": "One reaction of two uncharged molecules in the gas. The first is a precursor for atomic layer or chemical vapour deposition, a fragment of one or the product of its earlier exchanges, and the other a co-reactant, etchant, by-product or radical that it may meet. Such reactions run where doses overlap, and are only analogues of those on a surface. The reaction was listed by rule, so the same pair may react faster in another way, and its molecules may never have been made. Each is taken as a monomer, though some, such as BH3 and many of Al's, dimerise. Formulas show which atoms are joined, and no multiple bonds.", "method": {"program": "PySCF 2.15.1, in Gaussian basis sets with density fitting. Elements beyond Kr have scalar-relativistic core potentials, and lighter ones no relativity.", "search": "The learned potential OrbMol-v2 searched each molecule's shapes, conformers and spins. It sought the path from random guesses with the bonds half made, and by drawing the free molecules together, and followed each saddle down on both sides. Isomers of one complex are taken to interconvert freely.", "structures": "The lowest few forms of each molecule and the lowest path's saddles were relaxed in ωB97X-D3(BJ), in def2-TZVP with def2-SVP on C and H. So were that path's intermediates, and the reactants' complex and the deepest one where the potential binds them by over 34 kJ/mol, in one whole spin. That functional also gave the harmonic vibrations (by finite differences), the dipoles, the Mayer bond orders and the Hirshfeld charges, whose free atoms are spherical, spin-restricted Hartree–Fock ones.", "energies": "Single points on those structures in def2-TZVPD, with no counterpoise correction. ωB97M-V is the main method, and each molecule has the spin that is lowest in it. Open shells are unrestricted, and so is a singlet saddle, pair's complex or molecule with a partly filled d shell, where ωB97X-D3(BJ) finds that lower. Those states were tested for stability only in that functional, from which the others start. The d⁰ molecules of Cr, Ru and Os were tested too, unless a doubt says otherwise, but are taken as open shells only where all four functionals prefer that by 8 kJ/mol or more, since exact exchange favours it. Other singlet molecules are restricted and untested. r²SCAN has no exact exchange, and usually puts barriers too low. Spin–orbit coupling is left out, but for the levels of free O, OH and halogen atoms, which are from separate first-order PBE0 runs in our DFT code.", "thermal_terms": "Ideal gases at 1 bar, of rigid rotors with unscaled harmonic vibrations, each in one conformer. The entropy of modes under about 100 cm⁻¹ is damped by Grimme's formula. All the methods share these terms.", "rates": "Transition-state theory from the free reactants over each saddle, with Eckart's tunnelling. That is in series with their meeting, as hard spheres 5 Å across, and with the products' parting, by detailed balance with such a meeting (or for a single product, with its falling apart at kT/h). They're forward rates, in the limit of high pressure, with any complex in a steady state. An error of 10 kJ/mol changes one eightfold at 300 °C. The shared entropies' error can be tenfold too, and isn't in the spread."}, "known_errors": ["Against measurements on small molecules, ωB97M-V missed three of our five marks. Its reaction enthalpies are off by 7 kJ/mol on average (8%) in 27 cases with no transition metal, which passed, and by 20 (24%) in 14 with one, which missed. Its 16 rates of abstraction are off threefold on average, which passed. Its 12 other rates are off twentyfold, and their changes between like cases by 106%, which missed. The worst are its only two of transition metals: Ti(NMe2)4 with NH3 is ten million times too slow, for no known reason, and Fe(CO)4 with H2, which changes spin, 20,000 times too fast. Its 20 activation energies are off by 7 kJ/mol (42%), which missed. In that order CCSD(T), which lacks that Ti case, is off by 6%, 16%, elevenfold, eightfold and 21%. Four more cases have no calculated rate. Nearly all the rates are of silanes and germanes, and none is of Mo, W, Ru, Rh or Ir, nor of an exchange between centres, a silylation, an addition to an oxo or a transfer of O.", "In 47 random cases with a rate, most of them small, a separate search from other random starts gave one over ten times higher in 1 (2%), by 300,000 times, and over ten times lower in 2.", "DFT refines only the potential's lowest saddle for a stage, unless that fails. "], "molecules": {"Mo(EtCp)2": {"spin": "triplet", "other_spins_over_it_kJ_mol": {"singlet, as one determinant that mixes spins (⟨S²⟩ is 0.99 in ωB97M-V), so the pure spin's gap can be twice this": {"ωB97M-V": 29.4, "PW6B95-D3(BJ)": 28.2, "PBE0-D3(BJ)": 30.3, "r²SCAN-D4": 33.1}}, "charges_e": ["Mo +0.36"], "dipole_D": 1.06, "symmetry_number": 2}, "NH3": {"spin": "singlet", "reacting_bonds": ["N–H 1.01 Å, order 1.00"], "charges_e": ["N -0.33"], "dipole_D": 1.7, "symmetry_number": 3}, "MoH(EtCp)2(NH2)": {"spin": "singlet", "reacting_bonds": ["Mo–N 2.08 Å, order 0.92", "Mo–H 1.66 Å, order 0.83"], "charges_e": ["Mo +0.47"], "dipole_D": 1.71, "symmetry_number": 1}}, "the_parted_bond_in_the_product": "N–H 2.37 Å, order 0.00", "reaction_enthalpy_at_298_K_kJ_mol": {"ωB97M-V": -39.1, "PW6B95-D3(BJ)": -49.7, "PBE0-D3(BJ)": -43.1, "r²SCAN-D4": -62.6, "range": "23.5 kJ/mol, 48% of their mean size", "signs": "agree"}, "of_which_zero_point_kJ_mol": 8.3, "reaction_entropy_at_298_K_J_mol_K": -179.7, "ωB97M-V_reaction_free_energy_at_1_bar_kJ_mol": {"100 °C": 27.7, "200 °C": 45.3, "300 °C": 62.7, "400 °C": 79.8}, "paths": [{"whole_spin": "singlet", "tries": 224, "path": "The lowest found. A lower one may exist.", "stages": [{"saddle_between": "the reactants' complex and the product, by descents on the potential, whose saddle is like this one", "imaginary_mode_cm-1": "1249i", "enthalpy_over_the_free_reactants_at_298_K_kJ_mol": {"ωB97M-V": 74.2, "PW6B95-D3(BJ)": 59.2, "PBE0-D3(BJ)": 63.1, "r²SCAN-D4": 48.5, "range": "25.7 kJ/mol, 42% of their mean size", "signs": "agree"}, "of_which_zero_point_kJ_mol": 2.5, "entropy_at_298_K_J_mol_K": -179.0, "parting": ["N–H 1.44 Å, order 0.39"], "forming": ["Mo–N 2.24 Å, order 0.45", "Mo–H 1.73 Å, order 0.50"], "charge_on_the_first_reactants_atoms_e": 0.15, "structure_Å": "Mo 0.00 0.00 0.00; C -2.88 -2.80 0.29; H -3.08 -3.87 0.40; H -2.29 -2.45 1.15; H -3.85 -2.28 0.31; C -2.12 -2.51 -1.01; H -1.23 -3.16 -1.08; H -2.76 -2.78 -1.88; C -1.69 -1.08 -1.14; C -2.25 0.06 -0.52; H -3.00 0.02 0.26; C -1.63 1.26 -1.00; H -1.89 2.28 -0.72; C -0.65 0.87 -1.95; H -0.03 1.54 -2.55; C -0.68 -0.56 -2.04; H -0.09 -1.17 -2.72; C 0.60 -3.36 2.12; H 1.22 -3.10 2.99; H 0.34 -4.43 2.20; H -0.33 -2.76 2.18; C 1.33 -3.07 0.81; H 0.75 -3.48 -0.04; H 2.30 -3.60 0.80; C 1.56 -1.61 0.56; C 1.63 -0.57 1.52; H 1.40 -0.70 2.58; C 1.99 0.67 0.91; H 2.16 1.62 1.41; C 2.14 0.42 -0.49; H 2.46 1.14 -1.24; C 1.87 -0.98 -0.69; H 1.95 -1.50 -1.65; N -0.99 0.31 1.98; H -0.45 0.56 2.80; H -0.38 1.28 1.11; H -1.88 0.79 2.05"}]}, {"whole_spin": "triplet", "tries": 176, "path": "The lowest found. A lower one may exist.", "stages": [{"saddle_between": "the reactants' complex and the product, by descents on the potential, whose saddle is like this one", "imaginary_mode_cm-1": "1309i", "enthalpy_over_the_free_reactants_at_298_K_kJ_mol": {"ωB97M-V": 159.3, "PW6B95-D3(BJ)": 152.4, "PBE0-D3(BJ)": 153.3, "r²SCAN-D4": 132.5, "range": "26.8 kJ/mol, 18% of their mean size", "signs": "agree"}, "of_which_zero_point_kJ_mol": -5.0, "entropy_at_298_K_J_mol_K": -142.2, "parting": ["N–H 1.41 Å, order 0.39"], "forming": ["Mo–N 2.11 Å, order 0.52", "Mo–H 1.73 Å, order 0.56"], "charge_on_the_first_reactants_atoms_e": 0.07, "spin_on_them": 1.76, "structure_Å": "Mo 0.00 0.00 0.00; C -3.12 -1.41 1.78; H -3.88 -2.18 2.00; H -2.12 -1.86 1.87; H -3.21 -0.64 2.56; C -3.32 -0.82 0.39; H -3.26 -1.63 -0.37; H -4.33 -0.39 0.31; C -2.31 0.24 0.02; C -1.87 1.32 0.85; H -2.08 1.43 1.92; C -1.07 2.20 0.09; H -0.56 3.09 0.45; C -1.01 1.69 -1.25; H -0.51 2.16 -2.09; C -1.80 0.51 -1.29; H -1.99 -0.10 -2.17; C 2.79 2.62 -0.52; H 1.91 2.51 -1.17; H 3.60 3.08 -1.10; H 2.52 3.33 0.28; C 3.21 1.27 0.04; H 4.11 1.39 0.66; H 3.49 0.59 -0.78; C 2.14 0.59 0.87; C 1.91 -0.82 0.95; H 2.44 -1.57 0.35; C 0.90 -1.07 1.91; H 0.55 -2.05 2.24; C 0.59 0.19 2.53; H -0.15 0.34 3.31; C 1.35 1.18 1.92; H 1.30 2.25 2.13; N 0.47 -1.43 -1.49; H -0.14 -1.63 -2.27; H 1.15 -2.17 -1.39; H -0.38 -1.64 -0.39"}]}], "rates": {"whole_spin": "singlet", "°C": [100, 200, 300, 400], "log10_rate_constant_cm3_per_molecule_and_s": {"ωB97M-V": [-25.6, -23.4, -21.9, -20.7], "PW6B95-D3(BJ)": [-23.5, -21.7, -20.5, -19.6], "PBE0-D3(BJ)": [-24.1, -22.2, -20.9, -19.9], "r²SCAN-D4": [-22.0, -20.6, -19.5, -18.8], "range": [3.6, 2.8, 2.4, 1.9]}, "ωB97M-V_log10_chance_per_collision": [-16.3, -14.2, -12.7, -11.6], "ωB97M-V_limited_at_300_°C_by": "a saddle", "ωB97M-V_tunnelling_factor_at_the_highest_saddle": [3.2, 2.0, 1.6, 1.4]}, "doubts": ["A single product has to lose its energy in collisions, so at a reactor's low pressure the rate can be far lower, or the product may fall apart in another way.", "Some of these results are doubtful; see the notes after them."], "notes_on_the_results": {"doubts": ["The rate is the singlet path's, which the reactants in their lowest spins can reach only by a change of spin. That crossing wasn't calculated, and can make it far slower.", "The triplet path, which the reactants enter with no crossing, gives a log10 rate constant of -27.9 at 300 °C in ωB97M-V, which is what would remain if they never crossed on the way in."]}, "run_times": ["search over shapes, conformers and spins, with the learned potential OrbMol-v2, 2 runs (33 to 37 atoms): 263 to 622 s each on 16 vCPUs (AMD EPYC, Intel Xeon).", "ωB97X-D3(BJ) relaxations and vibrations, and single points in four functionals, in PySCF, 2 runs (33 to 37 atoms): 12,511 to 13,175 s each on 16 vCPUs (AMD EPYC, Intel Xeon).", "search over shapes, conformers and spins, with the learned potential OrbMol-v2 (4 atoms): 12 s on 4 vCPUs (AMD EPYC).", "ωB97X-D3(BJ) relaxations and vibrations, and single points in four functionals, in PySCF (4 atoms): 16 s on 4 vCPUs (AMD EPYC).", "search for a reaction's path, with the learned potential OrbMol-v2, 4 runs (37 atoms): 1,606 to 2,976 s each on 16 vCPUs (AMD EPYC, Intel Xeon).", "ωB97X-D3(BJ) saddle search and vibrations, and single points in four functionals, in PySCF, 2 runs (37 atoms): 6,132 to 12,513 s each on 16 vCPUs (AMD EPYC)."]}